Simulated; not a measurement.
{"formula": "Ca3Ni6Sn5", "space_group": "Immm", "property": "plasma frequency and Fermi velocity", "method": {"name": "r²SCAN", "program": "The DFT code and BoltzTraP2 26.3.1", "known_error": "In our tests on 28 metals, its plasma frequencies missed the measured ones by 13% in the median and were mostly too high, most of all in the magnets Fe and FeSn, at 1.7 and 2.6 times the measured."}, "notes": ["BoltzTraP2 interpolated the bands from 2392 irreducible k-points. The sums over the Fermi surface are at 300 K, without spin–orbit coupling. The plasma frequency is Drude's, unscreened. All electrons are taken to have one mean free path λ, which isn't calculated. Correlations that make electrons heavier are left out."], "values": {"plasma_frequency_eV": 3.57, "rms_fermi_velocity_1e5_m_per_s": 3.99, "resistivity_times_mean_free_path_1e-16_ohm_m2": 17.0, "lowest_plasma_frequency_eV": 2.77, "highest_plasma_frequency_eV": 4.07, "resistivity_times_mean_free_path_along_best_axis_1e-16_ohm_m2": 12.3, "resistivity_times_mean_free_path_along_worst_axis_1e-16_ohm_m2": 28.3}, "structure": {"cell": {"a": 4.292, "b": 9.872, "c": 12.34}, "sites": [["Ca", "2a", 0, 0, 0], ["Ca", "4i", 0, 0, 0.3088], ["Ni", "4h", 0, 0.1818, 0.5], ["Ni", "8l", 0, 0.2809, 0.1095], ["Sn", "2d", 0.5, 0, 0.5], ["Sn", "8l", 0, 0.3314, 0.3273]], "relaxed_in": "r²SCAN", "starting_structure": "a guess, made by putting other elements into another crystal's structure, and relaxing or resizing it with learned potentials"}, "ground_state": {"method": "r²SCAN", "program": "dft", "energy_above_hull_meV_per_atom": 9, "magnetic_order": "none"}, "notes_on_the_results": {"notes": ["The plasma frequency is 4.07 eV along a, 3.75 along b and 2.77 along c, with a root mean square of 3.57. On their own k-mesh, these sums have 0.57 states per eV and atom at the Fermi level.", "The resistivity times λ is 12.3 × 10⁻¹⁶ Ω m² along a, 16.8 along b and 28.3 along c, with a harmonic mean of 17.0."]}, "run_times": {"this_property": ["r²SCAN single point with band energies, 11 runs (14 atoms, 160 k-points): from 15 s (bands at 54 k-points) to 43 s (bands at 320 k-points) on 16 vCPUs, summing to 6.4 min.", "BoltzTraP2, band interpolation and Boltzmann transport, 5 runs (14 atoms, 8 bands): from 2 s (54 irreducible k-points) to 29 s (2,392 irreducible k-points) on 4 vCPUs, summing to 48 s.", "Together these used 1.8 vCPU-hours."]}}